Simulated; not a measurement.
{"series": "The Σ3 (111)[1-10] symmetric tilt boundary in fluorite crystals", "what_changes": "the crystal", "about": "These values are gathered from the members' own records, and the series may have further members that aren't given here. A pair of members is compared in the methods that have both. The methods disagree on it if two put it in opposite orders, each by more than any stated margin, and it's otherwise too close to tell if one is within that margin. Signs are counted likewise. A percentage is null where the mean size is within the margin. Agreement between methods doesn't show that they're right.", "quantities": [{"quantity": "the boundary's energy, in J/m²"}, {"quantity": "the work of separation, in J/m²"}, {"quantity": "the excess volume, in Å³/Å²", "methods_and_checks": ["DFT at 0 K in the DFT code, on the lowest form that a search with potentials found, but for any that was set aside. r²SCAN relaxed it, and PBEsol and RPBE are single points, scaled to their own bulk volumes. The boundary has the crystal's own composition. The parted faces keep the boundary's repeat, with no larger reconstruction, and may keep part of the boundary. A larger repeat or a further search may find a weaker cut. Our energies of conducting compounds' boundaries have no lab check, as we found no usable measurement."], "members": [{"member": "CoSi2", "note": "So one of another composition may be lower. Few or none of the search's random starts led straight to this form, so a lower one may well exist. Its disturbed atoms lie in separate layers, so the cell has a further fault beside the named boundary, and the values are those of both together.", "r²SCAN": -0.1}, {"member": "NiSi2", "r²SCAN": 0.82}]}]}